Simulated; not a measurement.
{"material": "amorphous Si₆₇La₃₃ oxide", "family": "silicate, aluminate and oxynitride glasses", "design": {"Al": 0, "Mg": 0, "Sr": 0, "La": 33, "Y": 0, "Sc": 0, "Ta": 0, "Ti": 0, "nitrogen": 0}, "nominal_atomic_percent": {"Si": 23.63, "La": 11.64, "O": 64.73}, "method": "One small cell of this glass, which a learned potential quenched from the melt. r²SCAN in the DFT code relaxed the atoms without spin, in a cell whose volume the potential had set, and HSE06 was run on the result. A gap lies between a cell's highest filled and lowest empty levels at Γ, so tail and defect states count. The formation energy is from the elements' crystals and O₂ and N₂ molecules, with no correction. The quench is many orders of magnitude faster than any real melt's, and the glass has no hydrogen or pores, so a deposited film may be denser or lighter. This composition may crystallise or unmix when it is really melted.", "check_against_measurements": "None of these values has been checked against measurements.", "atoms_in_the_cell": {"La": 10, "O": 53, "Si": 19}, "shows_crystalline_order": false, "formation_energy_ev_per_atom": -3.218, "r2scan_gap_ev": 4.458, "hse06_gap_ev": 5.657, "relaxation": {"converged": true, "steps": 8, "energy_change_ev": -0.124, "largest_force_left_ev_per_angstrom": 0.045}, "structure_from_the_learned_potential": {"cubic_cell_side_angstrom": 10.693, "positions_angstrom": {"La": [[9.998, 9.564, 8.687], [6.07, 10.463, 7.915], [9.806, 1.317, 4.302], [3.756, 7.45, 9.639], [2.742, 2.743, 8.549], [5.541, 2.795, 5.554], [1.316, 9.692, 1.88], [10.288, 1.768, 0.384], [6.771, 6.315, 3.648], [8.275, 9.111, 1.931]], "O": [[9.82, 0.925, 6.719], [5.018, 4.686, 3.846], [6.775, 6.482, 0.18], [3.995, 9.62, 3.47], [2.967, 3.649, 2.469], [1.657, 7.69, 4.722], [5.99, 8.233, 9.116], [0.873, 3.754, 7.083], [5.008, 2.862, 8.016], [0.402, 10.372, 10.483], [8.029, 6.572, 8.558], [10.368, 5.422, 0.765], [8.632, 0.678, 9.072], [6.95, 1.851, 1.226], [8.618, 6.646, 2.43], [9.702, 0.127, 2.154], [5.792, 10.315, 1.64], [5.278, 0.389, 5.532], [0.345, 9.922, 4.362], [2.997, 6.21, 3.005], [3.105, 3.004, 6.155], [9.911, 7.967, 5.829], [2.13, 0.659, 8.041], [1.156, 9.118, 6.93], [7.105, 4.379, 1.812], [1.192, 3.595, 10.232], [3.693, 9.216, 7.896], [9.441, 2.986, 8.443], [0.82, 2.69, 4.637], [5.8, 7.916, 2.418], [3.722, 1.483, 3.757], [0.349, 5.939, 3.244], [7.553, 6.843, 5.974], [9.133, 4.942, 6.743], [7.341, 1.821, 7.014], [10.56, 7.993, 1.621], [1.925, 6.268, 10.278], [6.338, 4.102, 9.963], [7.28, 2.585, 3.853], [1.725, 1.354, 1.891], [2.811, 10.412, 5.614], [9.231, 2.806, 2.166], [7.826, 8.762, 4.302], [10.578, 5.378, 8.87], [4.328, 5.3, 8.771], [3.605, 8.817, 1.019], [1.912, 5.116, 5.153], [7.975, 9.237, 7.048], [6.528, 4.791, 7.29], [4.75, 5.246, 1.252], [8.382, 8.533, 10.256], [4.268, 1.799, 1.203], [5.532, 0.673, 9.903]], "Si": [[5.533, 4.28, 8.538], [10.159, 6.465, 1.986], [4.0, 0.097, 4.614], [1.717, 6.225, 4.024], [2.523, 10.061, 7.185], [5.628, 1.011, 0.752], [10.196, 4.271, 7.785], [7.29, 7.501, 9.69], [8.314, 8.353, 5.762], [0.757, 5.183, 10.26], [6.236, 5.021, 0.59], [3.101, 2.042, 2.327], [7.639, 2.877, 2.31], [4.767, 9.094, 2.11], [3.938, 4.921, 2.661], [8.768, 1.62, 7.729], [0.606, 8.734, 5.397], [7.816, 5.78, 7.191], [1.701, 3.573, 5.62]]}}, "structure_relaxed_by_dft": {"cubic_cell_side_angstrom": 10.693, "positions_angstrom": {"La": [[10.044, 9.526, 8.682], [6.05, 10.429, 7.919], [9.882, 1.343, 4.278], [3.737, 7.471, 9.604], [2.733, 2.733, 8.54], [5.569, 2.773, 5.561], [1.33, 9.652, 1.888], [10.287, 1.738, 0.37], [6.768, 6.312, 3.708], [8.294, 9.09, 1.951]], "O": [[9.834, 0.929, 6.691], [4.995, 4.715, 3.844], [6.737, 6.515, 0.196], [3.949, 9.653, 3.46], [2.981, 3.645, 2.422], [1.616, 7.686, 4.644], [5.981, 8.213, 9.071], [0.863, 3.755, 7.064], [5.005, 2.859, 8.031], [0.45, 10.332, 10.479], [8.019, 6.534, 8.588], [10.347, 5.42, 0.752], [8.747, 0.676, 9.098], [6.908, 1.848, 1.312], [8.607, 6.579, 2.481], [9.708, 0.109, 2.135], [5.805, 10.279, 1.669], [5.304, 0.399, 5.502], [0.355, 9.917, 4.339], [2.955, 6.193, 2.961], [3.121, 3.022, 6.17], [9.912, 7.995, 5.846], [2.079, 0.636, 8.076], [1.199, 9.105, 6.887], [7.081, 4.399, 1.805], [1.196, 3.628, 10.201], [3.712, 9.256, 7.84], [9.44, 2.986, 8.42], [0.879, 2.752, 4.594], [5.747, 7.891, 2.52], [3.775, 1.53, 3.744], [0.328, 5.839, 3.251], [7.544, 6.85, 6.004], [9.124, 4.945, 6.738], [7.341, 1.77, 7.061], [10.537, 7.948, 1.684], [1.865, 6.338, 10.231], [6.337, 4.117, 9.954], [7.289, 2.722, 3.894], [1.716, 1.341, 1.936], [2.799, 10.533, 5.61], [9.215, 2.803, 2.157], [7.825, 8.761, 4.33], [10.557, 5.391, 8.85], [4.328, 5.319, 8.762], [3.626, 8.792, 1.02], [1.965, 5.147, 5.177], [7.979, 9.242, 7.079], [6.523, 4.785, 7.276], [4.727, 5.247, 1.222], [8.367, 8.528, 10.252], [4.233, 1.725, 1.172], [5.628, 0.643, 9.935]], "Si": [[5.525, 4.288, 8.537], [10.141, 6.416, 2.012], [4.003, 0.137, 4.594], [1.699, 6.199, 4.005], [2.52, 10.097, 7.156], [5.633, 0.978, 0.78], [10.19, 4.267, 7.773], [7.276, 7.499, 9.687], [8.314, 8.363, 5.79], [0.739, 5.203, 10.241], [6.22, 5.035, 0.584], [3.103, 2.039, 2.317], [7.628, 2.915, 2.33], [4.753, 9.083, 2.132], [3.934, 4.927, 2.641], [8.796, 1.593, 7.73], [0.603, 8.733, 5.373], [7.815, 5.776, 7.204], [1.724, 3.602, 5.623]]}}, "run_times": ["a learned potential's quench at 7 K/ps in LAMMPS, 4 melts to a run, 4 runs (397 atoms): 2,591 to 4,002 s each on 4 vCPUs (AMD EPYC, Intel Xeon).", "a learned potential's quench of 6 small cells in LAMMPS (82 atoms): 141 s on 4 vCPUs (AMD EPYC).", "r²SCAN relaxation, 6 runs (77 to 82 atoms): 22 to 54 s each on 16 vCPUs (AMD EPYC, Intel Xeon).", "r²SCAN single point, 6 runs (77 to 82 atoms): 5 to 11 s each on 16 vCPUs (AMD EPYC, Intel Xeon).", "HSE06 single point, 6 runs (77 to 82 atoms): 12 to 20 s each on 16 vCPUs (AMD EPYC)."]}